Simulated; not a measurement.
{"series": "Paramagnetic pairs with Nb on a site of Zr in monoclinic ZrO₂, at the charge -1", "what_changes": "its partner (a small v is a vacancy)", "about": "These values are gathered from the members' own records, and the series may have further members that aren't given here. A pair of members is compared in the methods that have both. The methods disagree on it if two put it in opposite orders, each by more than any stated margin, and it's otherwise too close to tell if one is within that margin. Signs are counted likewise. A percentage is null where the mean size is within the margin. Agreement between methods doesn't show that they're right.", "quantities": [{"quantity": "the principal hyperfine coupling of ¹⁷O, for the shell and along the axis where it's largest in HSE06, in MHz", "methods_and_checks": ["These are calculated by DFT in VASP, in HSE06, a dielectric-dependent PBE0, r²SCAN and PBEsol, all at HSE06's static structure, with no spin–orbit coupling. Even in the hybrids, a small isotropic part can be off by tens of per cent or more for that reason, as each record's tests on radicals show. Each cell has one k-point. For the same spin density a coupling goes as 1/S. Against measured couplings, HSE06's median error in size was 7% for nuclei other than transition-metal guests' own, which passed our check, and 39% for those, which missed it: d³ and d⁵ ions were too small, and the d⁷ and d⁸ ions of Co, Ni and Cu too large."], "members": [{"member": "Cl_O, S = 1/2", "note": "on site 2 of O's 2 kinds (3 Zr at a mean 2.09 Å in the crystal); a small coupling of Zr is rough; the PAW file's error in its metal's a is large", "HSE06": -10.6, "DD-PBE0": -10.6, "r²SCAN": -14.5, "PBEsol": -10.0}, {"member": "F_i, S = 1/2", "note": "a small coupling of Zr is rough; the PAW file's error in its metal's a is large", "HSE06": -9.01, "DD-PBE0": -9.05, "r²SCAN": -11.9, "PBEsol": -8.45}, {"member": "Ga_Zr, S = 1/2", "note": "a small coupling of Zr is rough; the PAW file's error in its metal's a is large", "HSE06": 9.38, "DD-PBE0": 9.15, "r²SCAN": 6.38, "PBEsol": 8.43}, {"member": "H_i, S = 1/2", "note": "a small coupling of Zr is rough; the PAW file's error in its metal's a is large", "HSE06": 8.23, "DD-PBE0": 8.01, "r²SCAN": 3.93, "PBEsol": 8.15}, {"member": "Hf_Zr, S = 1", "note": "a small coupling of Zr is rough; the PAW file's error in its metal's a is large", "HSE06": 6.02, "DD-PBE0": 5.82, "r²SCAN": 1.77, "PBEsol": 6.06}, {"member": "La_Zr, S = 1/2", "note": "a small coupling of Zr is rough; the PAW file's error in its metal's a is large", "HSE06": 8.51, "DD-PBE0": 8.38, "r²SCAN": 4.83, "PBEsol": 8.55}, {"member": "N_O, S = 1/2", "note": "on site 1 of O's 2 kinds (4 Zr at a mean 2.21 Å in the crystal); a small coupling of Zr is rough; the PAW file's error in its metal's a is large", "HSE06": 8.12, "DD-PBE0": 7.92, "r²SCAN": 4.52, "PBEsol": 7.49}, {"member": "Sc_Zr, S = 1/2", "note": "a small coupling of Zr is rough; the PAW file's error in its metal's a is large", "HSE06": 10.9, "DD-PBE0": 10.7, "r²SCAN": 7.75, "PBEsol": 9.91}, {"member": "Si_Zr, S = 1", "note": "a small coupling of Zr is rough; the PAW file's error in its metal's a is large", "HSE06": 4.7, "DD-PBE0": 4.64, "r²SCAN": 1.91, "PBEsol": 5.26}, {"member": "Y_Zr, S = 1/2", "note": "a small coupling of Zr is rough; the PAW file's error in its metal's a is large", "HSE06": 8.42, "DD-PBE0": 8.25, "r²SCAN": 4.87, "PBEsol": 8.05}, {"member": "v_O, S = 1", "note": "on site 1 of O's 2 kinds (4 Zr at a mean 2.21 Å in the crystal); a small coupling of Zr is rough; the PAW file's error in its metal's a is large", "HSE06": -5.52, "DD-PBE0": -5.57, "r²SCAN": -6.89, "PBEsol": -5.67}], "agreement": {"margin": 1.0, "all methods": {"on_each_member's_sign": {"agree": 11, "disagree": 0}, "on_each_pair's_order": {"agree": 44, "disagree": 0, "too_close_to_tell": 11}}, "DD-PBE0 against HSE06": {"on_each_member's_sign": {"agree": 11, "disagree": 0}, "on_each_pair's_order": {"agree": 47, "disagree": 0, "too_close_to_tell": 8}, "mean_difference": -0.136, "mean_absolute_difference_as_percent_of_the_mean_size": 1.7, "mean_absolute_difference_in_changes_between_members_as_percent_of_their_mean_size": 1.1}, "r²SCAN against HSE06": {"on_each_member's_sign": {"agree": 11, "disagree": 0}, "on_each_pair's_order": {"agree": 46, "disagree": 0, "too_close_to_tell": 9}, "mean_difference": -3.32, "mean_absolute_difference_as_percent_of_the_mean_size": 40.8, "mean_absolute_difference_in_changes_between_members_as_percent_of_their_mean_size": 10.9}, "PBEsol against HSE06": {"on_each_member's_sign": {"agree": 11, "disagree": 0}, "on_each_pair's_order": {"agree": 44, "disagree": 0, "too_close_to_tell": 11}, "mean_difference": -0.125, "mean_absolute_difference_as_percent_of_the_mean_size": 5.6, "mean_absolute_difference_in_changes_between_members_as_percent_of_their_mean_size": 8.0}}}, {"quantity": "the principal hyperfine coupling of ⁹¹Zr, for the shell and along the axis where it's largest in HSE06, in MHz", "methods_and_checks": ["These are calculated by DFT in VASP, in HSE06, a dielectric-dependent PBE0, r²SCAN and PBEsol, all at HSE06's static structure, with no spin–orbit coupling. Even in the hybrids, a small isotropic part can be off by tens of per cent or more for that reason, as each record's tests on radicals show. Each cell has one k-point. For the same spin density a coupling goes as 1/S. Against measured couplings, HSE06's median error in size was 7% for nuclei other than transition-metal guests' own, which passed our check, and 39% for those, which missed it: d³ and d⁵ ions were too small, and the d⁷ and d⁸ ions of Co, Ni and Cu too large."], "members": [{"member": "Cl_O, S = 1/2", "note": "on site 2 of O's 2 kinds (3 Zr at a mean 2.09 Å in the crystal); a small coupling of Zr is rough; the PAW file's error in its metal's a is large", "HSE06": -13.0, "DD-PBE0": -13.3, "r²SCAN": -12.3, "PBEsol": -16.3}, {"member": "F_i, S = 1/2", "note": "a small coupling of Zr is rough; the PAW file's error in its metal's a is large", "HSE06": -8.77, "DD-PBE0": -9.31, "r²SCAN": -8.44, "PBEsol": -10.3}, {"member": "Ga_Zr, S = 1/2", "note": "a small coupling of Zr is rough; the PAW file's error in its metal's a is large", "HSE06": -12.8, "DD-PBE0": -12.9, "r²SCAN": -11.0, "PBEsol": -13.7}, {"member": "H_i, S = 1/2", "note": "a small coupling of Zr is rough; the PAW file's error in its metal's a is large", "HSE06": -4.97, "DD-PBE0": -5.15, "r²SCAN": -4.81, "PBEsol": -7.0}, {"member": "Hf_Zr, S = 1", "note": "a small coupling of Zr is rough; the PAW file's error in its metal's a is large", "HSE06": -3.81, "DD-PBE0": -3.71, "r²SCAN": -3.21, "PBEsol": -4.59}, {"member": "La_Zr, S = 1/2", "note": "a small coupling of Zr is rough; the PAW file's error in its metal's a is large", "HSE06": -11.8, "DD-PBE0": -12.0, "r²SCAN": -10.3, "PBEsol": -13.7}, {"member": "N_O, S = 1/2", "note": "on site 1 of O's 2 kinds (4 Zr at a mean 2.21 Å in the crystal); a small coupling of Zr is rough; the PAW file's error in its metal's a is large", "HSE06": -10.2, "DD-PBE0": -9.93, "r²SCAN": -8.36, "PBEsol": -12.6}, {"member": "Sc_Zr, S = 1/2", "note": "a small coupling of Zr is rough; the PAW file's error in its metal's a is large", "HSE06": -15.8, "DD-PBE0": -16.0, "r²SCAN": -13.9, "PBEsol": -18.3}, {"member": "Si_Zr, S = 1", "note": "a small coupling of Zr is rough; the PAW file's error in its metal's a is large", "HSE06": -4.23, "DD-PBE0": -4.18, "r²SCAN": -3.66, "PBEsol": -4.71}, {"member": "Y_Zr, S = 1/2", "note": "a small coupling of Zr is rough; the PAW file's error in its metal's a is large", "HSE06": -12.0, "DD-PBE0": -12.2, "r²SCAN": -10.4, "PBEsol": -14.0}, {"member": "v_O, S = 1", "note": "on site 1 of O's 2 kinds (4 Zr at a mean 2.21 Å in the crystal); a small coupling of Zr is rough; the PAW file's error in its metal's a is large", "HSE06": 11.8, "DD-PBE0": 12.1, "r²SCAN": 12.6, "PBEsol": 12.4}], "agreement": {"margin": 1.0, "all methods": {"on_each_member's_sign": {"agree": 11, "disagree": 0}, "on_each_pair's_order": {"agree": 47, "disagree": 0, "too_close_to_tell": 8}}, "DD-PBE0 against HSE06": {"on_each_member's_sign": {"agree": 11, "disagree": 0}, "on_each_pair's_order": {"agree": 47, "disagree": 0, "too_close_to_tell": 8}, "mean_difference": -0.0909, "mean_absolute_difference_as_percent_of_the_mean_size": 2.2, "mean_absolute_difference_in_changes_between_members_as_percent_of_their_mean_size": 3.7}, "r²SCAN against HSE06": {"on_each_member's_sign": {"agree": 11, "disagree": 0}, "on_each_pair's_order": {"agree": 47, "disagree": 0, "too_close_to_tell": 8}, "mean_difference": 1.07, "mean_absolute_difference_as_percent_of_the_mean_size": 10.8, "mean_absolute_difference_in_changes_between_members_as_percent_of_their_mean_size": 9.8}, "PBEsol against HSE06": {"on_each_member's_sign": {"agree": 11, "disagree": 0}, "on_each_pair's_order": {"agree": 48, "disagree": 0, "too_close_to_tell": 7}, "mean_difference": -1.57, "mean_absolute_difference_as_percent_of_the_mean_size": 16.9, "mean_absolute_difference_in_changes_between_members_as_percent_of_their_mean_size": 16.2}}}]}